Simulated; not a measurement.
{"formula": "PdZnAl4", "space_group": "I4_1/amd", "property": "Bader charges", "method": {"name": "r²SCAN, with Bader's analysis of the density", "program": "our DFT code", "known_error": "In our tests on over 100 crystals, our DFT code's and VASP's mean charges of an element differed by 0.01 e in the median, and by about 0.3 e at most, in perchlorates, where our DFT code's match a calculation with all the electrons."}, "notes": ["A Bader charge is not an oxidation state: in a salt it's usually smaller, and in an alloy it also counts how the atoms share the space.", "Our own script averages the atoms' charges, and gives any maximum of the density on a bond between two like atoms of a non-metal or metalloid to those atoms.", "Electrons between the atoms, as in an electride, count as an atom's unless the density has a maximum there."], "values": {"mean_charges_e": {"Pd": -3.63, "Zn": -2.42, "Al": 1.51}, "mean_basin_volumes_Å3": {"Pd": 34.9, "Zn": 27.9, "Al": 10.0}}, "structure": {"origin_choice": 2, "cell": {"a": 5.896, "c": 11.838}, "sites": [["Pd", "4a", 0, 0.75, 0.125], ["Zn", "4b", 0, 0.25, 0.375], ["Al", "16f", 0.2457, 0, 0]], "relaxed_in": "r²SCAN", "starting_structure": "a guess, made by putting other elements into another crystal's structure, and relaxing or resizing it with learned potentials"}, "ground_state": {"method": "r²SCAN", "program": "our DFT code", "energy_above_hull_meV_per_atom": 0, "magnetic_order": "none"}, "run_times": {"this_property": ["Our DFT code, r²SCAN single point with Bader charges (12 atoms, 432 k-points): 24 s on 4 vCPUs (AMD EPYC)."]}}